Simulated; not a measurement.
{"title": "Diffusion of Ni through ε-TaN, as an interstitial", "series": ["Guests in ε-TaN, between the sites", "Ni in conducting nitrides, between the sites"], "method": "Plane-wave PAW DFT in our DFT code, in a neutral periodic cell of the ideal crystal, of fixed size, at 0 K, with no zero-point energy or spin–orbit coupling. The learned potential PET-OMat-S 1.0 proposed starting structures, and gives none of the values. r²SCAN relaxed them with quicker settings: a 2×2×2 k-mesh, a smearing of 0.2 eV, coarser grids, larger cores for a host's late metals, and plane waves that fade out around 390 eV. r²SCAN's energies are single points at those structures, on a 5×4×4 mesh (interpolated from a coarser one) with that cutoff at 510 eV and a search for lower electronic and magnetic states, and are extrapolated from a smearing of 0.1 eV to none. PBEsol, RPBE and optB86b-vdW gave single points on the coarse mesh, with spin only where r²SCAN has moments and with those structures stretched to each one's own lattice, and take r²SCAN's correction for the mesh. HSE06 did likewise at r²SCAN's lattice, for r²SCAN's lowest form and highest saddle alone, though a hybrid on so coarse a mesh is unreliable in a conductor. Tantalum has 13 valence electrons.", "search": "The potential found 10 forms and tried 72 paths between them. r²SCAN then made 14 relaxations, screened the saddles that could matter by single points, and made 11 climbing-image elastic bands, from bent starts. No saddle's vibrations were calculated. The search lets the guest push out a host atom that stays near, but adds no other defect to the ideal crystal. This is diffusion through the perfect lattice, while in a real film grain boundaries are often much faster.", "definitions": "The migration barrier is the highest saddle of the lowest path found on which the guest can travel without end, over the defect's lowest form. The highest saddle over the guest's own element is the solution energy plus the barrier. The guest comes from face-centred cubic Ni, whose atoms' moments, in μB, are 0.7 in r²SCAN, 0.6 in PBEsol, 0.7 in RPBE and 0.6 in optB86b-vdW. A relaxation volume is by how much the defect would swell the crystal at a fixed shape (which the bulk modulus also assumes), and directions are on the conventional cell's three axes.", "known_errors": "Interstitials' barriers in compounds haven't been checked against measurements. In tests, a final mesh 1.6 times as dense moved 9 barriers by 0.01 eV on average (0.4% of their size, and 0.03 eV at most), and 21 vacancies' formation energies by 0.03 eV on average (1.4% of their size, and 0.13 eV at most). Cells of twice the size moved 14 barriers by 0.09 eV on average (3.0% of their size, and 0.39 eV at most), and 12 vacancies' formation energies by 0.07 eV on average (2.3% of their size, and 0.29 eV at most). VASP in our DFT code's place moved 7 barriers by 0.01 eV on average (0.3% of their size, and 0.02 eV at most), and 4 vacancies' formation energies by 0.01 eV on average (0.3% of their size, and 0.02 eV at most). The search can miss a lower path or form. Of 53 routes that a test searched again, twice as hard and with other potentials, 4 ended with a saddle or a resting form over 0.1 eV lower, and 2 with one that much higher, by up to 23% of the barrier. ", "host": {"name": "ε-TaN", "structure": "the hexagonal ε phase", "space_group": "P-62m (189)", "r²SCAN lattice constants, Å": [5.201, 5.201, 2.909], "r²SCAN bulk modulus, GPa": 324, "supercell": "270 sites, at least 14.55 Å from their images", "formation energy, eV per atom": {"r²SCAN": -1.35, "PBEsol": -1.34, "RPBE": -0.98, "optB86b-vdW": -1.34}, "r²SCAN mean Bader charges, e": {"Ta": 1.72, "N": -1.72}, "r²SCAN chemical potentials, in eV from the pure elements'": {"Ta-rich": {"Ta": 0.0, "N": -2.7}, "N-rich": {"Ta": -2.7, "N": 0.0}}}, "values": {"migration barrier, eV": {"r²SCAN": 1.9, "PBEsol": 1.7, "RPBE": 1.7, "optB86b-vdW": 1.8, "HSE06": 1.79}, "solution energy, eV": {"r²SCAN": 5.69, "PBEsol": 5.61, "RPBE": 5.56, "optB86b-vdW": 5.5}, "highest saddle over the guest's own element, eV": {"r²SCAN": 7.59, "PBEsol": 7.3, "RPBE": 7.27, "optB86b-vdW": 7.29}, "directions": "That barrier is for travel along [0 0 1] or any equivalent.", "migration barrier in all three dimensions, eV": {"r²SCAN": 3.01, "PBEsol": 2.85, "RPBE": 2.59, "optB86b-vdW": 2.8}, "agreement": "r²SCAN, PBEsol, RPBE and optB86b-vdW put the migration barrier from 1.70 to 1.90 eV, a spread of 11% of r²SCAN's value."}, "rates": {"about": "Each is log₁₀ of a rate in s⁻¹, as ν exp(−E/kT) with that functional's energy. ν is 3 THz, the frequency in a sine-shaped well of the limiting hop's r²SCAN height, length and mass. That leaves out the entropy and the number of equivalent hops, which can add two or more decades, and an error of 0.1 eV is 0.75 decades at 400 °C.", "one interstitial's passages over the highest saddle": {"100 °C": {"r²SCAN": -13.2, "PBEsol": -10.4, "RPBE": -10.5, "optB86b-vdW": -11.8}, "400 °C": {"r²SCAN": -1.8, "PBEsol": -0.2, "RPBE": -0.3, "optB86b-vdW": -1.0}, "800 °C": {"r²SCAN": 3.5, "PBEsol": 4.5, "RPBE": 4.5, "optB86b-vdW": 4.1}}}, "the lowest form, in r²SCAN": {"form": "The guest lies off the sites, 1.77 Å from the nearest.", "guest's nearest atoms' distances, Å": {"N": [1.9, 1.9], "Ta": [2.14, 2.14, 2.34, 2.34]}, "guest's Bader charge, e": -0.49, "guest's Bader volume, Å³": 11.3, "guest's moment, μB": 0.0, "relaxation volume, Å³": 13.1, "atoms around the guest (x y z from it, Å)": "N -0.52 0.90 1.59; N -0.52 0.90 -1.59; Ta 0.58 -1.01 1.79; Ta 0.58 -1.01 -1.79; Ta 0.52 2.28 0.00; Ta -2.23 0.69 0.00; Ta 3.06 0.61 0.00; N 2.58 -0.91 1.50; N 2.58 -0.91 -1.50; Ta -2.06 -2.35 0.00; N -0.51 -2.69 -1.50; N -0.51 -2.69 1.50; N 2.08 1.87 1.46; N 2.08 1.87 -1.46; N -2.67 -0.87 1.46; N -2.67 -0.87 -1.46"}, "the highest saddle, in r²SCAN": {"on a hop in which": "the guest moves 2.91 Å", "guest's nearest atoms' distances, Å": {"N": [1.78, 1.9, 1.93], "Ta": [2.09]}, "guest's Bader charge, e": -0.23, "guest's Bader volume, Å³": 9.8, "guest's moment, μB": 0.0, "relaxation volume, Å³": 14.0, "atoms around the guest (x y z from it, Å)": "N 0.93 -1.52 0.00; N -1.88 -0.29 0.00; N 1.22 1.49 0.00; Ta -1.02 1.82 0.00; Ta -0.84 -1.68 -1.50; Ta -0.84 -1.68 1.50; Ta 1.91 -0.10 -1.49; Ta 1.91 -0.10 1.49; N 0.79 -1.33 -2.90; N 0.79 -1.33 2.90; Ta -0.83 1.48 -2.90; Ta -0.83 1.48 2.90; N -1.39 -3.10 0.00; N -1.82 -0.32 -2.89; N -1.82 -0.32 2.89; N 3.42 -0.33 0.00; N 1.22 1.43 -2.89; N 1.22 1.43 2.89"}, "path": {"about": "Energies here are r²SCAN's with the quicker settings, over form A, which is the lowest with the final ones. These hops can be repeated without end, and each round advances the guest by 2.91 Å along [0 0 1] on average.", "forms": {"A": {"energy, eV": 0.0, "form": "The guest lies off the sites, 1.77 Å from the nearest."}, "B": {"energy, eV": 0.96, "form": "The guest lies off the sites, 1.92 Å from the nearest."}}, "hops": [{"from": "A", "to": "B", "in which": "the guest moves 1.25 Å", "top, eV": 1.02}, {"from": "B", "to": "B", "in which": "the guest moves 2.91 Å", "top, eV": 1.9}, {"from": "B", "to": "A", "in which": "the guest moves 1.25 Å", "top, eV": 1.02}]}, "run_times": ["r²SCAN relaxation of the perfect supercell, in our DFT code (270 atoms): 568 s on 16 vCPUs (AMD EPYC).", "r²SCAN single points at the full cutoff, on the fine mesh with a search for lower electronic states, and on the coarse mesh, in our DFT code (270 atoms): 63 s on one H200.", "single points in PBEsol, RPBE, optB86b-vdW, in our DFT code, 2 runs (270 to 271 atoms): 1,193 to 10,848 s each on 8 vCPUs (AMD EPYC, Intel Xeon).", "relaxations of a reference crystal or molecule in each functional, in our DFT code, 8 runs (1 to 6 atoms): 5 to 84 s each on 8 vCPUs (AMD EPYC, Intel Xeon).", "a search for forms and paths with the learned potential PET-OMat-S 1.0, which only proposes structures (271 atoms): 3,630 s on 8 vCPUs (AMD EPYC).", "a stretch of the search for the lowest path, which is many r²SCAN relaxations and elastic bands, in our DFT code, 13 runs (271 atoms): 2 to 9,454 s each on 16 vCPUs (AMD EPYC, Intel Xeon).", "r²SCAN single points at the full cutoff, on the fine mesh with a search for lower electronic states, and on the coarse mesh, in our DFT code, 4 runs (271 atoms): 78 to 163 s each on one H100.", "single points in HSE06, in our DFT code (271 atoms): 250 s on one H100."]}